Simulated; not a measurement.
{"material": "P4₂/nmc Nb₄O₅(100) on P-4m2 AlInP₂(100) [zincblende (110)]", "family": "metals on semiconductors and insulators", "design": {"substrate": "AlInP2", "film": "Nb4O5", "fit": 1}, "method": "One abrupt interface between two stoichiometric slabs in vacuum, at 0 K, with the film strained to the substrate. Indices are on the axes of each space group's standard setting. Each crystal was relaxed beforehand in r²SCAN+rVV10 in VASP. The learned potential PET-MAD ranked its faces and endings, and with D3 chose the arrangement, and but for magnetic metals and some other magnets set the film's thinning and inner displacements and each slab's far face, which DFT holds as they are. r²SCAN+rVV10 in our DFT code (PAW, 480 eV, dipole correction) relaxed up to 6 Å on each side of the interface, and the same atoms of each slab alone, for up to three pairs of endings. The values are those of the pair with the highest work of separation less the cost of its two cuts, which is the potential's less what the bare slabs gain in DFT. Band edges are those of the unstrained bulk crystals in HSE06, plus any spin–orbit shift from r²SCAN in VASP, lined up by the atoms' potentials in each slab's middle, and followed to the interface along any field there.", "check_against_measurements": {"summary": "The barriers were compared with published measurements on 249 pairs, whatever face was measured and with a pair's two barriers related by its measured gap, and were 0.45 eV off for electrons and 0.53 for holes (root mean square), with the largest misses on wide gaps. Their differences between two substrates under one metal beat predicting none, though for electrons only narrowly without the gaps of over 5 eV, but those between two metals on one substrate didn't: they were 0.44 eV off against 0.38, though 70% of those measured at 0.2 eV or more had the right sign. The works were compared with those of 62 pairs, mostly from liquid drops on ceramics or glass and then raised by 28% (the median by which the solid metals' calculated surface energies exceed their liquids' measured surface tensions), and were 0.76 J/m² too high on average, most of all on nitrides, SiC and diamond, and their differences were worse than predicting none (1.04 against 0.54 J/m²). The dipole is unchecked. Where two metals' barriers were calculated to differ by 0.65 eV or more, the measured difference was typically a third of that, so a ranking of metals is the calculation's, and may not hold in real contacts. The 25 electron barriers that were calculated at 0.6 eV or less, with 1.5 eV or more for holes, were 0.5 eV too low on average. About a fifth of the library was added after this comparison: most of its magnets, ordered alloys and semimetals, every crystal of over 24 atoms, and those with Pr, Nd or a noble gas. Eleven electron barriers with those metals, seven of them Cr's, were then 0.77 eV off, or 0.43 without Cr on BN, which was 2.2 eV too low. Three more were stopped unfinished.", "properties": {"electron barrier": {"bar": "missed, with an error in a change of substrate of 0.63 eV, against a bar of 0.40 and 1.31 for predicting no change", "least_change_taken_as_resolved": "0.65 eV"}, "hole barrier": {"bar": "missed, with an error in a change of substrate of 0.80 eV, against a bar of 0.40 and 1.71 for predicting no change", "least_change_taken_as_resolved": "0.8 eV"}}, "failed": {"a barrier's change between two metals on one substrate": "an error of 0.44 eV, against a bar of 0.40 and 0.38 for predicting no change", "work of separation": "an error in a change of 1.04 J/m², against a bar of 0.45 and 0.54 for predicting no change"}}, "known_limit": "Against measurements of liquid metals on crystals with a gap, this method's works of separation did worse than predicting no change. They are those of ideal, clean faces, and can be many times the measured ones, above all on diamond, SiC and nitrides.", "warnings": ["Under this face, AlInP₂'s ordered cell has planes with unlike shares of In and Al, where a random alloy's are alike. So its bare levels and the values belong to this ordering and ending, and needn't be the alloy's.", "AlInP₂ is a small ordered cell, which stands for a crystal whose mixed atoms are usually disordered. Its gap and band edges may differ from a random one's by a few tenths of an eV.", "Nothing tests how far the two crystals would react in time, or whether this interface could be grown. Other faces, endings or oxygen contents can give very different values."], "caution": "Some of these results are doubtful; see the notes after them.", "substrate": {"formula": "AlInP2", "space_group": "P-4m2", "lattice_lengths_A": [4.0, 4.0, 5.688], "face": "(100)", "cells_in_the_ending": 1, "outer_planes_before_relaxing": "AlP, InP at 2.0 Å", "on_the_relaxed_bare_face": "each element's outermost atom lies at a depth of 0.0 Å for P, 0.7 Å for Al and 2.1 Å for In", "hse06_gap_eV": 2.19, "r2scan_rvv10_gap_without_spin_orbit_coupling_eV": 1.84, "spin_orbit_coupling_included": true, "bare_ionisation_energy_eV": 5.94, "bare_electron_affinity_eV": 3.76}, "film": {"formula": "Nb4O5", "space_group": "P4_2/nmc", "lattice_lengths_A": [6.645, 6.645, 4.8], "face": "(100)", "cells_in_the_ending": 1, "outer_planes_before_relaxing": "Nb₂O, NbO₂ at 1.4 Å, NbO₂ at 1.9 Å", "on_the_relaxed_bare_face": "each element's outermost atom lies at a depth of 0.0 Å for O and 0.4 Å for Nb", "note": "The lattice lengths are the unstrained crystal's, and the bare levels the strained film's.", "bare_work_function_eV": 3.76}, "fit": "2 cells of Nb₄O₅(100) on 3 of AlInP₂(100), with [010] along [011], in 68.2 Å² and 132 atoms; the film is strained by +4.7% and +2.2% in the plane and −2.7% along its normal", "values": {"electron_barrier_eV": 1.16, "hole_barrier_eV": 1.02, "work_of_separation_J_per_m2": 2.25, "shortest_distance_across_A": 1.77, "interface_dipole_eV": -1.16}, "standard_errors": {}, "definitions": {"electron_barrier_eV": "The substrate's conduction edge less the Fermi level.", "hole_barrier_eV": "The Fermi level less the substrate's valence edge.", "work_of_separation_J_per_m2": "The energy to part the interface into two relaxed slabs, with the film still strained.", "shortest_distance_across_A": "The shortest distance between an atom of the substrate and one of the film.", "interface_dipole_eV": "How far joining raises the film's levels against the substrate's, from where a common vacuum level puts them."}, "search": ["the learned potential PET-MAD, with D3's dispersion, relaxed 96 placings of 6 pairs of endings, and has a work of separation of 2.31 J/m² for this one", "AlInP₂ ends, before relaxing and in one cell of its face, in AlP, InP at 2.0 Å", "Nb₄O₅ ends, before relaxing and in one cell of its face, in Nb₂O, NbO₂ at 1.4 Å, NbO₂ at 1.9 Å", "AlInP₂'s indices are on its ordered cell's axes, and its (100) is the (110) face of its parent zincblende"], "other_endings": ["in the same DFT with AlInP₂ ending in InP, AlP at 2.0 Å, which ranks 0.17 J/m² behind: electron barrier 1.11 eV, hole barrier 1.07 eV, dipole −0.94 eV and work of separation 2.08 J/m², with a bare ionisation energy of 5.77 eV for AlInP₂ and O–In nearest across (its joined cell's furthest atom, of In, moved 1.90 Å; less sure, for a rearranged joined cell)", "in the same DFT with Nb₄O₅ ending in NbO₂, Nb₂O at 1.4 Å, NbO₂ at 2.8 Å, which ranks 0.50 J/m² behind: electron barrier 1.01 eV, hole barrier 1.17 eV, dipole −0.66 eV and work of separation 1.86 J/m², with a bare work function of 4.11 eV for Nb₄O₅ and O–Al nearest across (its joined cell's furthest atom, of O, moved 2.27 Å; less sure, for a rearranged joined cell)"], "bonding": "shortest distance across 1.77 Å (O–Al, the film's atom first); contacts within 1.17 times their covalent radii and 0.7 Å of both atoms' shortest: O–Al 2.9 per nm² at 1.77–1.79 Å, Nb–P 7.3 per nm² at 2.45–2.67 Å, Nb–Al 5.9 per nm² at 2.75–3.22 Å", "structure": {"cell_A": [[4.0, 5.688, 0.0], [-7.999, 5.688, 0.0], [0.0, 0.0, 44.8]], "symbols": "In P Al P In P Al P In P Al P In P Al P In P Al P In P Al P In P Al P In P Al P In P Al P In P Al P In P Al P In P Al P In P Al P In P Al P In P Al P Nb O O O O Nb Nb Nb O Nb O O O O Nb Nb Nb O Nb O O O O Nb Nb Nb O Nb O O O O Nb Nb Nb O Nb O O O O Nb Nb Nb O Nb O O O O Nb Nb Nb O Nb O O O O Nb Nb Nb O Nb O O O O Nb Nb Nb O", "substrate_atoms": 60, "positions_from_the_learned_potential_A": [[-4.01, 5.27, 7.39], [-2.0, 9.63, 6.81], [-2.0, 8.51, 8.9], [-4.0, 7.22, 8.95], [-4.0, 5.67, 10.99], [-2.0, 9.79, 10.94], [-2.0, 8.53, 12.95], [-4.0, 7.24, 12.95], [-4.0, 5.69, 14.95], [-2.0, 9.83, 14.95], [-2.0, 8.53, 16.95], [-4.0, 7.24, 16.95], [-4.0, 5.69, 18.95], [-2.0, 9.83, 18.95], [-2.0, 8.54, 21.01], [-4.02, 7.28, 20.91], [-3.98, 5.67, 22.84], [-2.01, 9.84, 23.05], [-3.06, 9.3, 25.21], [-3.73, 6.99, 24.92], [-4.01, 10.95, 7.39], [1.99, 3.94, 6.81], [-6.0, 8.51, 8.9], [-0.0, 1.53, 8.95], [-4.0, 11.36, 10.99], [2.0, 4.11, 10.94], [-6.0, 8.53, 12.95], [0.0, 1.55, 12.95], [0.0, 0.0, 14.95], [2.0, 4.14, 14.95], [-6.0, 8.53, 16.95], [0.0, 1.55, 16.95], [0.0, 0.0, 18.95], [2.0, 4.14, 18.95], [1.98, 2.86, 20.97], [-0.01, 1.58, 20.85], [-4.07, 11.26, 22.7], [2.01, 4.01, 23.07], [-5.86, 7.94, 24.91], [-0.07, 1.63, 24.47], [-0.01, 5.27, 7.39], [-2.0, 3.94, 6.81], [-2.0, 2.82, 8.9], [-0.0, 7.22, 8.95], [0.0, 5.67, 10.99], [-2.0, 4.11, 10.94], [-2.0, 2.84, 12.95], [0.0, 7.24, 12.95], [0.0, 5.69, 14.95], [-2.0, 4.14, 14.95], [-2.0, 2.84, 16.95], [0.0, 7.24, 16.95], [0.0, 5.69, 18.95], [-2.0, 4.14, 18.95], [-2.0, 2.84, 20.92], [0.01, 7.23, 21.04], [0.1, 5.7, 23.08], [-1.96, 4.21, 22.84], [-1.9, 3.09, 24.89], [0.35, 7.08, 25.3], [-3.1, 9.66, 37.66], [-1.27, 2.1, 37.99], [0.6, 4.77, 37.99], [-7.41, 5.95, 37.61], [-5.06, 9.29, 37.62], [-5.36, 7.0, 37.49], [1.43, 3.88, 36.33], [-0.17, 1.61, 36.33], [1.92, 6.09, 36.21], [-5.36, 7.0, 34.91], [-7.34, 6.01, 34.86], [-5.09, 9.2, 34.86], [-1.11, 2.11, 34.45], [0.64, 4.61, 34.46], [-3.1, 9.66, 34.35], [2.13, 4.23, 33.04], [-0.26, 0.82, 33.04], [-6.31, 7.67, 33.04], [-3.09, 9.65, 31.69], [-1.13, 2.15, 31.66], [0.6, 4.61, 31.66], [-7.36, 6.02, 31.21], [-5.11, 9.22, 31.22], [-5.39, 7.03, 31.19], [1.36, 3.93, 29.82], [-0.21, 1.65, 29.82], [1.7, 6.22, 29.77], [-5.34, 7.05, 28.5], [-7.2, 6.02, 28.5], [-5.0, 9.25, 28.57], [-1.16, 2.06, 27.94], [0.63, 4.59, 27.92], [-2.99, 9.64, 27.92], [2.36, 4.33, 26.78], [-0.21, 0.75, 26.74], [-6.25, 7.95, 26.68], [0.9, 6.82, 37.66], [-5.27, 4.95, 37.99], [-3.4, 7.61, 37.99], [-3.41, 3.11, 37.61], [-1.06, 6.44, 37.62], [-1.36, 4.16, 37.49], [-2.57, 6.72, 36.33], [-4.17, 4.45, 36.33], [-2.08, 8.94, 36.21], [-1.36, 4.16, 34.91], [-3.34, 3.17, 34.86], [-1.09, 6.36, 34.86], [-5.11, 4.95, 34.45], [-3.36, 7.46, 34.46], [0.9, 6.82, 34.35], [-1.87, 7.07, 33.04], [-4.26, 3.66, 33.04], [-2.31, 4.83, 33.04], [0.91, 6.81, 31.69], [-5.13, 4.99, 31.66], [-3.4, 7.46, 31.66], [-3.36, 3.17, 31.2], [-1.1, 6.37, 31.2], [-1.41, 4.18, 31.18], [-2.62, 6.73, 29.82], [-4.21, 4.5, 29.82], [-2.23, 9.1, 29.8], [-1.38, 4.11, 28.44], [-3.36, 3.11, 28.47], [-1.11, 6.26, 28.39], [-5.04, 5.0, 27.91], [-3.36, 7.46, 28.0], [0.93, 6.73, 27.86], [-1.83, 7.06, 26.64], [-4.25, 3.49, 26.65], [-2.13, 4.17, 26.29]], "relaxed_positions_A": [[-4.01, 5.27, 7.39], [-2.0, 9.63, 6.81], [-2.0, 8.51, 8.9], [-4.0, 7.22, 8.95], [-4.0, 5.67, 10.99], [-2.0, 9.79, 10.94], [-2.0, 8.53, 12.95], [-4.0, 7.24, 12.95], [-4.0, 5.69, 14.95], [-2.0, 9.83, 14.95], [-2.0, 8.53, 16.95], [-4.0, 7.24, 16.95], [-4.0, 5.69, 18.95], [-2.0, 9.83, 18.95], [-1.99, 8.55, 21.03], [-4.0, 7.27, 20.92], [-3.97, 5.66, 22.84], [-2.02, 9.85, 23.07], [-3.15, 9.36, 25.25], [-3.69, 6.98, 24.94], [-4.01, 10.95, 7.39], [1.99, 3.94, 6.81], [-6.0, 8.51, 8.9], [-0.0, 1.53, 8.95], [-4.0, 11.36, 10.99], [2.0, 4.11, 10.94], [-6.0, 8.53, 12.95], [0.0, 1.55, 12.95], [0.0, 0.0, 14.95], [2.0, 4.14, 14.95], [-6.0, 8.53, 16.95], [0.0, 1.55, 16.95], [0.0, 0.0, 18.95], [2.0, 4.14, 18.95], [1.99, 2.85, 20.97], [-0.01, 1.59, 20.85], [-4.08, 11.26, 22.66], [2.02, 3.98, 23.09], [-5.84, 7.89, 24.91], [-0.07, 1.6, 24.48], [-0.01, 5.27, 7.39], [-2.0, 3.94, 6.81], [-2.0, 2.82, 8.9], [-0.0, 7.22, 8.95], [0.0, 5.67, 10.99], [-2.0, 4.11, 10.94], [-2.0, 2.84, 12.95], [0.0, 7.24, 12.95], [0.0, 5.69, 14.95], [-2.0, 4.14, 14.95], [-2.0, 2.84, 16.95], [0.0, 7.24, 16.95], [0.0, 5.69, 18.95], [-2.0, 4.14, 18.95], [-2.0, 2.84, 20.93], [0.01, 7.21, 21.05], [0.12, 5.69, 23.12], [-1.95, 4.19, 22.86], [-1.94, 3.05, 24.91], [0.36, 7.02, 25.38], [-3.11, 9.69, 37.69], [-1.29, 2.13, 38.02], [0.59, 4.8, 38.02], [-7.42, 5.98, 37.64], [-5.07, 9.32, 37.64], [-5.38, 7.03, 37.52], [1.42, 3.91, 36.36], [-0.18, 1.63, 36.36], [1.9, 6.12, 36.23], [-5.38, 7.03, 34.94], [-7.35, 6.04, 34.89], [-5.1, 9.23, 34.89], [-1.13, 2.14, 34.48], [0.63, 4.64, 34.48], [-3.11, 9.69, 34.37], [2.12, 4.26, 33.07], [-0.27, 0.85, 33.07], [-6.32, 7.7, 33.07], [-3.1, 9.68, 31.72], [-1.14, 2.18, 31.69], [0.59, 4.64, 31.69], [-7.37, 6.05, 31.22], [-5.13, 9.25, 31.24], [-5.39, 7.05, 31.21], [1.34, 3.93, 29.84], [-0.2, 1.68, 29.84], [1.7, 6.23, 29.78], [-5.34, 7.07, 28.54], [-7.21, 6.06, 28.53], [-5.03, 9.28, 28.6], [-1.18, 2.11, 27.93], [0.6, 4.61, 27.94], [-3.01, 9.67, 27.98], [2.36, 4.35, 26.81], [-0.19, 0.79, 26.79], [-6.23, 7.92, 26.66], [0.89, 6.85, 37.69], [-5.29, 4.98, 38.02], [-3.41, 7.64, 38.02], [-3.42, 3.14, 37.64], [-1.07, 6.47, 37.64], [-1.38, 4.19, 37.52], [-2.58, 6.75, 36.36], [-4.18, 4.48, 36.36], [-2.1, 8.97, 36.23], [-1.38, 4.19, 34.94], [-3.35, 3.19, 34.89], [-1.11, 6.39, 34.89], [-5.12, 4.98, 34.48], [-3.37, 7.49, 34.48], [0.89, 6.84, 34.37], [-1.88, 7.1, 33.07], [-4.27, 3.69, 33.07], [-2.32, 4.86, 33.07], [0.89, 6.84, 31.72], [-5.14, 5.02, 31.69], [-3.41, 7.49, 31.69], [-3.38, 3.2, 31.22], [-1.11, 6.4, 31.22], [-1.43, 4.21, 31.2], [-2.61, 6.76, 29.84], [-4.22, 4.51, 29.83], [-2.19, 9.05, 29.84], [-1.43, 4.17, 28.46], [-3.37, 3.13, 28.51], [-1.09, 6.32, 28.4], [-5.06, 5.04, 27.93], [-3.39, 7.49, 28.03], [0.96, 6.73, 27.95], [-1.85, 7.2, 26.69], [-4.27, 3.58, 26.68], [-2.17, 4.12, 26.3]], "largest_force_eV_per_A": 0.072}, "notes_on_the_results": {"warnings": ["The joined cell has rearranged, moving an atom of Al in AlInP₂ by 1.4 Å, and another search could end elsewhere."]}, "run_times": ["structure search with the learned potential PET-MAD and D3 (132 atoms): 401 s on 16 vCPUs (AMD EPYC).", "r²SCAN+rVV10 potentials and edges of a bulk crystal in our DFT code (4 atoms): 5 s on 16 vCPUs (AMD EPYC).", "HSE06 band edges of a bulk crystal in our DFT code (4 atoms): 7 s on 16 vCPUs (AMD EPYC).", "r²SCAN+rVV10 relaxation of a slab in our DFT code, 7 runs (60 to 132 atoms): 20 to 292 s each on 16 vCPUs (AMD EPYC, Intel Xeon).", "r²SCAN+rVV10 single point of a slab in our DFT code, 7 runs (60 to 132 atoms): 67 to 380 s each on 16 vCPUs (AMD EPYC, Intel Xeon)."]}